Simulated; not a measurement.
{"series": "Adsorption of O on hydroxylated (0001) faces of semiconductors", "what_changes": "the compound", "about": "These values are gathered from the members' own records, and the series may have further members that aren't given here. A pair of members is compared in the methods that have both. The methods disagree on it if two put it in opposite orders, each by more than any stated margin, and it's otherwise too close to tell if one is within that margin. Signs are counted likewise. A percentage is null where the mean size is within the margin. Agreement between methods doesn't show that they're right.", "quantities": [{"quantity": "adsorption energy, in eV", "methods_and_checks": ["Plane-wave PAW DFT, with one adsorbate in a periodic slab's cell. A learned potential proposed the poses, r²SCAN+rVV10 relaxed the best, and the other functionals took its lowest structure, which they relaxed again on metals and left as it was elsewhere, so another form may be lower in them. Each value is for the lowest structure found in which the adsorbate stays whole, counted from the clean slab and the free adsorbate, and is negative for binding. A member that reacted in every start, or in effect in its lowest structure, is missing. Reactions weren't searched for and no barrier was calculated, so a member with no remark on a lower product may be only metastable too. Members can also differ in their cell, as each one's coverage shows, and unlike surfaces in their slab's thickness and in how fully they're ended."], "members": [{"member": "4H-SiC(0001), with one OH on each top Si atom", "note": "1.0 per nm²; O bonded to the surface's O at 1.47 Å, hydrogen-bonded; the search also met a lower product of a reaction, at -1.50 eV in r²SCAN+rVV10; its class is unchecked against measurements", "r²SCAN+rVV10": -0.46, "rev-vdW-DF2": -0.91, "RPBE-D3": -0.51, "HSE06-D3": -0.31, "ωB97M-V": -0.32}, {"member": "GaN(0001), with OH on three in four of the top Ga atoms and H₂O on the rest", "note": "1.0 per nm²; O bonded to the surface's Ga at 1.81 Å, with 1 Ga–N and 1 O–H bonds of the slab opened, reaching below the outermost atoms; counted from a metastable form of the clean slab; its class is unchecked against measurements", "r²SCAN+rVV10": -2.02, "rev-vdW-DF2": -2.17, "RPBE-D3": -1.64, "HSE06-D3": -1.78, "ωB97M-V": -1.83}, {"member": "hydroxylated wurtzite ZnO(0001), with 5.6 bridging OH per nm²", "note": "0.9 per nm²; O bonded to the surface's O at 1.48 Å, with 4 Zn–O bonds of the slab opened; its class is unchecked against measurements", "r²SCAN+rVV10": -2.37, "rev-vdW-DF2": -2.75, "RPBE-D3": -2.47, "HSE06-D3": -2.27, "ωB97M-V": -2.22}], "agreement": {"margin": 0.05, "all methods": {"on_each_member's_sign": {"agree": 3, "disagree": 0}, "on_each_pair's_order": {"agree": 3, "disagree": 0}}, "rev-vdW-DF2 against r²SCAN+rVV10": {"on_each_member's_sign": {"agree": 3, "disagree": 0}, "on_each_pair's_order": {"agree": 3, "disagree": 0}, "mean_difference": -0.327, "mean_absolute_difference_as_percent_of_the_mean_size": 20.2, "mean_absolute_difference_in_changes_between_members_as_percent_of_their_mean_size": 15.7}, "RPBE-D3 against r²SCAN+rVV10": {"on_each_member's_sign": {"agree": 3, "disagree": 0}, "on_each_pair's_order": {"agree": 3, "disagree": 0}, "mean_difference": 0.0767, "mean_absolute_difference_as_percent_of_the_mean_size": 10.9, "mean_absolute_difference_in_changes_between_members_as_percent_of_their_mean_size": 25.1}, "HSE06-D3 against r²SCAN+rVV10": {"on_each_member's_sign": {"agree": 3, "disagree": 0}, "on_each_pair's_order": {"agree": 3, "disagree": 0}, "mean_difference": 0.163, "mean_absolute_difference_as_percent_of_the_mean_size": 10.1, "mean_absolute_difference_in_changes_between_members_as_percent_of_their_mean_size": 7.3}, "ωB97M-V against r²SCAN+rVV10": {"on_each_member's_sign": {"agree": 3, "disagree": 0}, "on_each_pair's_order": {"agree": 3, "disagree": 0}, "mean_difference": 0.16, "mean_absolute_difference_as_percent_of_the_mean_size": 9.9, "mean_absolute_difference_in_changes_between_members_as_percent_of_their_mean_size": 2.6}}}]}